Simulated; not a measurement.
{"series": "Adsorption of chlorinating gases on TiN(111), with a full layer of NH in the places of the next N", "what_changes": "the gas", "about": "These values are gathered from the members' own records, and the series may have further members that aren't given here. A pair of members is compared in the methods that have both. The methods disagree on it if two put it in opposite orders, each by more than any stated margin, and it's otherwise too close to tell if one is within that margin. Signs are counted likewise. A percentage is null where the mean size is within the margin. Agreement between methods doesn't show that they're right.", "quantities": [{"quantity": "adsorption energy, in eV", "methods_and_checks": ["Plane-wave PAW DFT, with one adsorbate in a periodic slab's cell. A learned potential proposed the poses, r²SCAN+rVV10 relaxed the best, and the other functionals took its lowest structure, which they relaxed again on metals and left as it was elsewhere, so another form may be lower in them. Each value is for the lowest structure found in which the adsorbate stays whole, counted from the clean slab and the free adsorbate, and is negative for binding. A member that reacted in every start, or in effect in its lowest structure, is missing. Reactions weren't searched for and no barrier was calculated, so a member with no remark on a lower product may be only metastable too. Members can also differ in their cell, as each one's coverage shows, and unlike surfaces in their slab's thickness and in how fully they're ended."], "members": [{"member": "HCl", "note": "1.1 per nm²; no bond to the surface; the search also met a lower product of a reaction, at -0.75 eV in r²SCAN+rVV10; its class is unchecked against measurements; its own record has a doubt. ", "r²SCAN+rVV10": -0.15, "rev-vdW-DF2": -0.14, "vdW-DF2": -0.16}, {"member": "BCl3", "note": "1.1 per nm²; B bonded to the surface's N at 1.49 Å, hydrogen-bonded, with 1 N–H bond of the slab opened; its class is unchecked against measurements", "r²SCAN+rVV10": -1.26, "rev-vdW-DF2": -1.17, "vdW-DF2": -0.61}, {"member": "SOCl2", "note": "1.1 per nm²; O bonded to the surface's Ti at 1.89 Å, hydrogen-bonded, with 3 Ti–N bonds of the slab opened; the search also met a lower product of a reaction, at -1.93 eV in r²SCAN+rVV10; its class is unchecked against measurements", "r²SCAN+rVV10": -1.89, "rev-vdW-DF2": -1.49, "vdW-DF2": -2.32}], "agreement": {"margin": 0.05, "all methods": {"on_each_member's_sign": {"agree": 3, "disagree": 0}, "on_each_pair's_order": {"agree": 3, "disagree": 0}}, "rev-vdW-DF2 against r²SCAN+rVV10": {"on_each_member's_sign": {"agree": 3, "disagree": 0}, "on_each_pair's_order": {"agree": 3, "disagree": 0}, "mean_difference": 0.167, "mean_absolute_difference_as_percent_of_the_mean_size": 15.2, "mean_absolute_difference_in_changes_between_members_as_percent_of_their_mean_size": 22.4}, "vdW-DF2 against r²SCAN+rVV10": {"on_each_member's_sign": {"agree": 3, "disagree": 0}, "on_each_pair's_order": {"agree": 3, "disagree": 0}, "mean_difference": 0.07, "mean_absolute_difference_as_percent_of_the_mean_size": 33.0, "mean_absolute_difference_in_changes_between_members_as_percent_of_their_mean_size": 62.1}}}]}